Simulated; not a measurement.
{"material": "Ruddlesden–Popper Sr₅Sn₄O₁₃, stress-free", "wanted": "its energy against competing phases", "series": ["Ruddlesden–Popper Sr₅M₄O₁₃, stress-free: M changes", "Ruddlesden–Popper Srₙ₊₁SnₙO₃ₙ₊₁, stress-free: n changes", "Ruddlesden–Popper A₅Sn₄O₁₃, stress-free: A changes"], "method": "Plane-wave PAW DFT in VASP 6.6.1 (a patched build, r10), at 0 K and without spin, in a neutral periodic cell, Sr₁₀Sn₈O₂₆. It has a cutoff of 600 eV, mostly the GW potentials, a correction for Pulay stress, and 16 k-points, moved a quarter of a step off Γ. The learned potential PET-MAD searched for distortions from 34 shaken starts, and PBEsol relaxed its lowest 3 minima and went on from the lowest. Each functional relaxed the atoms and the lattice itself, and went on downhill wherever a vibration at Γ was unstable, alone or with a strain, whose stiffness was taken from the learned potential. So only distortions with this cell's period were tried. Each other phase has its own search and relaxations, in a cell and on a k-mesh of its own. HSE06's energies are for the r²SCAN+rVV10 structures, as PBEsol's on a fine k-mesh plus the hybrid's change from it on a coarse one.", "definitions": "A formula unit is that of the undoped host, Sr₅Sn₄O₁₃, with its share of any added or missing atoms. Energies have no zero-point or thermal part, and no surfaces. A cell's framework is the bonds of the cations on Sn's sites, up to 1.3 times each one's mean length. The cell counts as its phase while it keeps most of the ideal framework's bonds, gains few others, and keeps roughly its shape, so it may be tilted, distorted, or rebuilt around a dopant. Coordinations are Hoppe's effective ones. Other compounds of these elements, which weren't tried, may lie lower.", "known_errors": ["These energies have no check against measurements for such oxides.", "In four cases, finer k-meshes moved these energies by up to 1.5 meV per formula unit (6% of that difference), and HSE06's by up to 4 meV (1% of that one).", "The learned potential slightly favours polar forms. Of the first 135 cells that were searched again from another seed, two ended lower, by 1 and 4 meV per formula unit. "], "a_formula_unit_could_split_into": {"perovskite SrSnO₃": 4.0, "rock-salt SrO": 1.0}, "its energy over the compounds into which it could split, in meV per formula unit": {"r²SCAN+rVV10": -105.9, "PBEsol": -142.9, "LDA": -94.9, "HSE06": -163.1, "methods_agree_on_the_sign": "yes"}, "each_phase_in_r²SCAN+rVV10": {"Ruddlesden–Popper": {"space_group": "Cmc2_1", "a_b_c_A": [4.043, 4.043, 36.8], "volume_per_formula_unit_A3": 300.79, "mean_bond_A_and_coordination": {"Sr": [2.654, 7.8], "Sn": [2.055, 6.0]}, "framework's_bonds": {"ideal": 48, "lost": 0, "new": 0}, "largest_shift_from_an_ideal_site_A": 0.4, "HSE06_gap_eV": 3.86}, "perovskite SrSnO₃": {"space_group": "Pnma", "a_b_c_A": [4.039, 4.039, 4.034], "volume_per_formula_unit_A3": 65.81, "mean_bond_A_and_coordination": {"Sr": [2.672, 8.4], "Sn": [2.057, 6.0]}, "framework's_bonds": {"ideal": 24, "lost": 0, "new": 0}, "largest_shift_from_an_ideal_site_A": 0.4, "HSE06_gap_eV": 3.63}, "rock-salt SrO": {"space_group": "Fm-3m", "a_b_c_A": [5.142, 5.142, 5.142], "volume_per_formula_unit_A3": 33.99, "mean_bond_A_and_coordination": {"Sr": [2.571, 6.0]}, "framework's_bonds": {"ideal": 48, "lost": 0, "new": 0}, "largest_shift_from_an_ideal_site_A": 0.0, "HSE06_gap_eV": 4.81}}, "run_times": ["a search with the learned potential PET-MAD, 4 runs (16 to 44 atoms): 47 to 301 s each on 16 vCPUs (AMD EPYC, Intel Xeon).", "PBEsol relaxation in VASP, 10 runs (44 atoms): 864 to 1,414 s each on 32 vCPUs (AMD EPYC, Intel Xeon).", "PBEsol forces on displaced atoms in VASP, 12 runs (44 atoms): 1,070 to 3,061 s each on 32 vCPUs (AMD EPYC, Intel Xeon).", "r²SCAN+rVV10 relaxation in VASP (44 atoms): 3,866 s on 32 vCPUs (Intel Xeon).", "PBEsol permittivity and Born charges by perturbation theory in VASP, 2 runs (44 atoms): 6,727 to 8,423 s each on 32 vCPUs (AMD EPYC, Intel Xeon).", "r²SCAN+rVV10 forces on displaced atoms in VASP, 10 runs (44 atoms): 1,190 to 2,200 s each on 32 vCPUs (AMD EPYC, Intel Xeon).", "r²SCAN+rVV10 relaxation under constant forces in VASP, 2 runs (44 atoms): 2,158 to 2,485 s each on 32 vCPUs (Intel Xeon).", "r²SCAN+rVV10 levels on a fine mesh in VASP (44 atoms): 1,113 s on 32 vCPUs (Intel Xeon).", "PBEsol relaxation under constant forces in VASP, 2 runs (44 atoms): 927 to 1,005 s each on 32 vCPUs (AMD EPYC).", "PBEsol levels on a fine mesh in VASP, 2 runs (44 atoms): 621 to 624 s each on 32 vCPUs (AMD EPYC).", "LDA relaxation in VASP, 2 runs (44 atoms): 612 to 1,207 s each on 32 vCPUs (AMD EPYC).", "LDA forces on displaced atoms in VASP, 3 runs (44 atoms): 980 to 1,050 s each on 32 vCPUs (Intel Xeon).", "LDA permittivity and Born charges by perturbation theory in VASP (44 atoms): 4,714 s on 32 vCPUs (AMD EPYC).", "LDA relaxation under constant forces in VASP, 2 runs (44 atoms): 837 to 1,124 s each on 32 vCPUs (AMD EPYC).", "LDA levels on a fine mesh in VASP (44 atoms): 481 s on 32 vCPUs (AMD EPYC).", "HSE06 single point in VASP, 3 runs (16 to 44 atoms): 338 to 2,542 s each on 32 vCPUs (AMD EPYC, Intel Xeon).", "dielectric-dependent hybrid single point in VASP (44 atoms): 3,306 s on 32 vCPUs (AMD EPYC).", "PBEsol relaxation in VASP, 4 runs (16 to 20 atoms): 122 to 254 s each on 16 vCPUs (AMD EPYC, Intel Xeon).", "PBEsol forces on displaced atoms in VASP, 3 runs (16 to 20 atoms): 356 to 1,072 s each on 16 vCPUs (AMD EPYC).", "r²SCAN+rVV10 relaxation in VASP, 2 runs (16 to 20 atoms): 648 to 925 s each on 16 vCPUs (AMD EPYC).", "PBEsol permittivity and Born charges by perturbation theory in VASP, 2 runs (16 to 20 atoms): 752 to 2,349 s each on 16 vCPUs (AMD EPYC).", "r²SCAN+rVV10 forces on displaced atoms in VASP, 4 runs (16 to 20 atoms): 715 to 982 s each on 16 vCPUs (AMD EPYC).", "LDA relaxation in VASP, 2 runs (16 to 20 atoms): 261 to 299 s each on 16 vCPUs (AMD EPYC).", "LDA forces on displaced atoms in VASP, 3 runs (16 to 20 atoms): 158 to 669 s each on 16 vCPUs (AMD EPYC, Intel Xeon).", "PBEsol levels on a fine mesh in VASP, 2 runs (16 to 20 atoms): 141 to 277 s each on 16 vCPUs (AMD EPYC, Intel Xeon)."]}